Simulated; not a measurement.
{"series": "Ordered monolayers: R = undecyl; bare monoclinic ZrO₂(-111); 2.25 molecules per nm²", "what_changes": "the head", "about": "These values are gathered from the members' own records, and the series may have further members that aren't given here. A pair of members is compared in the methods that have both. The methods disagree on it if two put it in opposite orders, each by more than any stated margin, and it's otherwise too close to tell if one is within that margin. Signs are counted likewise. A percentage is null where the mean size is within the margin. Agreement between methods doesn't show that they're right.", "quantities": [{"quantity": "the energy of the equation, per molecule, in eV", "members": [{"member": "R–COOH → RCOO* + H*", "rev-vdW-DF2": -3.08, "r²SCAN+rVV10": -3.34, "optB88-vdW": -3.52, "BEEF-vdW": -2.65}, {"member": "R–PO(OH)₂ → RPO₃H* + H*", "note": "Protons moved as it relaxed. In each cell the molecules have given 2 to the face, where by the equation they give 1. The values are of the relaxed structure.", "rev-vdW-DF2": -4.09, "r²SCAN+rVV10": -4.52, "optB88-vdW": -4.53, "BEEF-vdW": -3.4}, {"member": "R–SH → RS* + H*", "rev-vdW-DF2": -2.29, "r²SCAN+rVV10": -2.51, "optB88-vdW": -2.68, "BEEF-vdW": -1.68}], "agreement": {"margin": 0.1, "r²SCAN+rVV10 against rev-vdW-DF2": {"on_each_member's_sign": {"agree": 3, "disagree": 0}, "on_each_pair's_order": {"agree": 3, "disagree": 0}, "mean_difference": -0.303, "mean_absolute_difference_as_percent_of_the_mean_size": 9.6, "mean_absolute_difference_in_changes_between_members_as_percent_of_their_mean_size": 11.7}, "optB88-vdW against rev-vdW-DF2": {"on_each_member's_sign": {"agree": 3, "disagree": 0}, "on_each_pair's_order": {"agree": 3, "disagree": 0}, "mean_difference": -0.423, "mean_absolute_difference_as_percent_of_the_mean_size": 13.4, "mean_absolute_difference_in_changes_between_members_as_percent_of_their_mean_size": 2.8}, "BEEF-vdW against rev-vdW-DF2": {"on_each_member's_sign": {"agree": 3, "disagree": 0}, "on_each_pair's_order": {"agree": 3, "disagree": 0}, "mean_difference": 0.577, "mean_absolute_difference_as_percent_of_the_mean_size": 18.3, "mean_absolute_difference_in_changes_between_members_as_percent_of_their_mean_size": 14.4}}}, {"quantity": "the change of work function, in eV"}]}